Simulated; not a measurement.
{"material": "I-4 ZnIn₂Te₄(100) on P2₁2₁2₁ As₂O₅(100)", "family": "junctions of semiconductors and insulators", "design": {"substrate": "As2O5", "film": "ZnIn2Te4", "fit": 1}, "method": "One abrupt interface between two stoichiometric slabs in vacuum, at 0 K, with the film strained to the substrate. Indices are on the axes of each space group's standard setting. Each crystal was relaxed beforehand in r²SCAN+rVV10 in VASP. The learned potential PET-MAD ranked its faces and endings, and with D3 chose the arrangement, and but for magnetic metals and some other magnets set the film's thinning and inner displacements and each slab's far face, which DFT holds as they are. r²SCAN+rVV10 in our DFT code (PAW, 480 eV, dipole correction) relaxed up to 6 Å on each side of the interface, and the same atoms of each slab alone, for up to three pairs of endings. The values are those of the pair with the highest work of separation less the cost of its two cuts, which is the potential's less what the bare slabs gain in DFT. Band edges are those of the unstrained bulk crystals in HSE06, plus any spin–orbit shift from r²SCAN in VASP, lined up by the atoms' potentials in each slab's middle, and followed to the interface along any field there.", "check_against_measurements": {"summary": "The valence offsets were compared with published measurements on 103 pairs, whatever face was measured, and the conduction offsets on 40, many of them derived from measured gaps. They were 0.91 and 0.93 eV off (root mean square). Half of the valence offsets were within 0.38 eV, but 19 missed by over 1 eV, and the worst by 3.9 eV. Sorted afterwards, those with a face that is said to be made neutral by a partly filled plane, or with a warning of a field, did no better than predicting no change, and those with a gap of over 6 eV were about 1.2 eV off. The work and the dipole are unchecked. About a fifth of the library was added after this comparison: most of its magnets, ordered alloys and semimetals, every crystal of over 24 atoms, and those with Pr, Nd or a noble gas.", "properties": {"valence offset": {"bar": "missed, with a mean error in a change of 0.92 eV, against a bar of 0.35 and 1.76 for predicting no change", "least_change_taken_as_resolved": "0.95 eV"}, "conduction offset": {"bar": "missed, with a mean error in a change of 0.70 eV, against a bar of 0.35 and 1.42 for predicting no change", "least_change_taken_as_resolved": "0.95 eV"}}}, "known_limit": "Our DFT code often warns that a k-mesh, which is shifted off Γ, lacks the crystal's symmetry. For 107 bulk crystals with that warning, the HSE06 gaps were within 0.1 eV of VASP's. Its effect on the slabs is untested.", "warnings": ["Only those faces of As₂O₅ that have small cells were tried, so it may have one of lower energy.", "Nothing tests how far the two crystals would react in time, or whether this interface could be grown. Other faces, endings or oxygen contents can give very different values."], "caution": "Some of these results are doubtful; see the notes after them.", "substrate": {"formula": "As2O5", "space_group": "P2_12_12_1", "lattice_lengths_A": [4.635, 8.477, 8.655], "face": "(100)", "cells_in_the_ending": 1, "outer_planes_before_relaxing": "O, O₂ at 0.8 Å, As₂O at 1.2 Å, O at 1.4 Å (the cut goes through a plane of As₂O₃, and leaves it partly filled, with As₂O₂)", "on_the_relaxed_bare_face": "each element's outermost atom lies at a depth of 0.0 Å for O and 1.2 Å for As", "hse06_gap_eV": 3.79, "r2scan_rvv10_gap_without_spin_orbit_coupling_eV": 2.52, "spin_orbit_coupling_included": true, "bare_ionisation_energy_eV": 9.84, "bare_electron_affinity_eV": 6.05}, "film": {"formula": "ZnIn2Te4", "space_group": "I-4", "lattice_lengths_A": [6.153, 6.153, 12.383], "face": "(100)", "cells_in_the_ending": 1, "outer_planes_before_relaxing": "Te₂, ZnIn₂ at 1.8 Å (the cut goes through a plane of Te₃, and leaves it partly filled, with Te₂)", "on_the_relaxed_bare_face": "each element's outermost atom lies at a depth of 0.0 Å for Te, 1.5 Å for In and 2.2 Å for Zn", "note": "The lattice lengths are the unstrained crystal's, and the bare levels the strained film's.", "hse06_gap_eV": 1.45, "r2scan_rvv10_gap_without_spin_orbit_coupling_eV": 1.36, "spin_orbit_coupling_included": true, "bare_ionisation_energy_eV": 5.76, "bare_electron_affinity_eV": 4.31}, "fit": "2 cells of ZnIn₂Te₄(100) on 2 of As₂O₅(100), with [010] along [011], in 146.7 Å² and 336 atoms; the film is strained by −0.8% and −2.9% in the plane and +1.9% along its normal", "values": {"valence_offset_eV": 3.19, "conduction_offset_eV": 0.84, "work_of_separation_J_per_m2": 0.96, "shortest_distance_across_A": 1.96, "interface_dipole_eV": -0.89, "alignment": "staggered (type II), with the lower conduction edge in As₂O₅ and the higher valence edge in ZnIn₂Te₄"}, "standard_errors": {}, "definitions": {"valence_offset_eV": "The film's valence edge less the substrate's.", "conduction_offset_eV": "The film's conduction edge less the substrate's.", "work_of_separation_J_per_m2": "The energy to part the interface into two relaxed slabs, with the film still strained.", "shortest_distance_across_A": "The shortest distance between an atom of the substrate and one of the film.", "interface_dipole_eV": "How far joining raises the film's levels against the substrate's, from where a common vacuum level puts them."}, "search": ["the learned potential PET-MAD, with D3's dispersion, relaxed 96 placings of 3 pairs of endings, and has a work of separation of 1.01 J/m² for this one", "As₂O₅ ends, before relaxing and in one cell of its face, in O, O₂ at 0.8 Å, As₂O at 1.2 Å, O at 1.4 Å (the cut goes through a plane of As₂O₃, and leaves it partly filled, with As₂O₂)", "ZnIn₂Te₄ ends, before relaxing and in one cell of its face, in Te₂, ZnIn₂ at 1.8 Å (the cut goes through a plane of Te₃, and leaves it partly filled, with Te₂)"], "other_endings": ["in the same DFT with As₂O₅ ending in AsO, O₂ at 0.9 Å, AsO₂ at 1.3 Å, AsO₂ at 2.2 Å (the cut goes through a plane of As₂O₃, and leaves it partly filled, with AsO), which ranks 0.14 J/m² behind: valence offset +3.06 eV, conduction offset +0.71 eV, dipole −0.16 eV and work of separation 0.85 J/m², with a bare ionisation energy of 8.97 eV for As₂O₅ and Zn–O nearest across (its joined cell's furthest atom, of Te, moved 4.60 Å; less sure, for a rearranged joined cell and the start of a reaction or of mixing)"], "bonding": "shortest distance across 1.96 Å (Zn–O, the film's atom first); contacts within 1.17 times their covalent radii and 0.7 Å of both atoms' shortest: Zn–O 0.7 per nm² at 1.96 Å, In–O 2.7 per nm² at 2.10–2.18 Å", "structure": {"cell_A": [[8.477, 8.655, 0.0], [-8.477, 8.655, 0.0], [0.0, 0.0, 60.48]], "symbols": "O O O As As O O O O As As O O O O O O As As O O O O As As O O O O O O As As O O O O As As O O O O O O As As O O O O As As O O O O O O As As O O O O As As O O O O O O As As O O O O As As O O O O O O As As O O O O As As O O O O O O As As O O O O As As O O O O O O As As O O O O As As O O O O O O As As O O O O As As O O O O O O As As O O O O As As O O O O O O As As O O O O As As O O O O O O As As O O O O As As O O O O O O As As O O O O As As O O O O O O As As O O O O As As O O O O O O As As O O O O As As O O O Te Te Zn In In Te Te Te Te Zn In In Te Te Te Te Zn In In Te Te Te Te Zn In In Te Te Te Te Zn In In Te Te Te Te Zn In In Te Te Te Te Zn In In Te Te Te Te Zn In In Te Te Te Te Zn In In Te Te Te Te Zn In In Te Te Te Te Zn In In Te Te Te Te Zn In In Te Te Te Te Zn In In Te Te Te Te Zn In In Te Te Te Te Zn In In Te Te Te Te Zn In In Te Te", "substrate_atoms": 224, "positions_from_the_learned_potential_A": [[-1.02, 10.87, 7.61], [-6.88, 9.89, 8.5], [-4.13, 9.82, 8.55], [-2.92, 13.67, 8.87], [-0.15, 1.66, 8.84], [1.89, 8.5, 8.7], [8.01, 8.76, 9.57], [-4.19, 12.56, 9.47], [-1.6, 13.29, 9.95], [-4.0, 10.85, 9.78], [1.03, 7.98, 10.2], [4.97, 6.49, 9.83], [0.09, 2.74, 10.17], [-2.4, 10.74, 10.44], [2.28, 6.63, 10.46], [-0.15, 15.47, 10.79], [-5.18, 10.81, 11.06], [-1.33, 11.99, 11.16], [3.88, 6.78, 11.08], [-7.05, 9.05, 11.44], [4.11, 8.43, 11.42], [-0.05, 13.03, 12.04], [-2.7, 12.57, 12.21], [-0.28, 14.68, 12.29], [-5.51, 9.56, 12.31], [-0.95, 10.68, 12.39], [4.02, 5.79, 12.43], [-1.89, 15.09, 12.65], [1.92, 2.17, 13.12], [-4.03, 10.09, 13.23], [0.96, 6.45, 13.34], [-2.95, 13.81, 13.45], [0.28, 1.87, 13.51], [2.69, 8.3, 13.59], [0.04, 0.21, 13.79], [-4.2, 12.78, 14.27], [-1.56, 13.35, 14.48], [-3.96, 11.11, 14.57], [1.29, 7.8, 14.6], [5.16, 6.54, 14.66], [0.18, 2.88, 14.84], [-2.33, 10.83, 14.99], [2.33, 6.5, 15.39], [-0.18, 15.86, 15.54], [-5.16, 10.87, 15.72], [-1.29, 12.13, 15.78], [3.96, 6.78, 15.81], [-6.92, 9.02, 15.9], [4.2, 8.45, 16.11], [-0.04, 13.19, 16.59], [-2.68, 12.61, 16.8], [-0.28, 14.85, 16.89], [-5.53, 9.51, 16.92], [-0.92, 10.77, 16.98], [4.06, 5.78, 17.16], [-1.91, 15.13, 17.31], [1.91, 2.15, 17.71], [-4.06, 10.1, 17.86], [0.92, 6.44, 18.04], [-2.95, 13.84, 18.1], [0.28, 1.87, 18.13], [2.68, 8.29, 18.22], [0.04, 0.21, 18.43], [-4.2, 12.78, 18.91], [-1.56, 13.35, 19.12], [-3.96, 11.11, 19.21], [1.29, 7.8, 19.24], [5.16, 6.54, 19.29], [0.18, 2.88, 19.48], [-2.33, 10.83, 19.63], [2.33, 6.5, 20.02], [-0.18, 15.86, 20.17], [-5.16, 10.87, 20.36], [-1.29, 12.13, 20.42], [3.96, 6.78, 20.44], [-6.92, 9.02, 20.53], [4.2, 8.45, 20.74], [-0.03, 13.16, 21.24], [-2.64, 12.54, 21.52], [-0.26, 14.82, 21.48], [-5.53, 9.5, 21.54], [-0.87, 10.74, 21.63], [4.06, 5.66, 21.7], [-1.9, 15.08, 21.86], [1.91, 2.15, 22.4], [-4.08, 10.08, 22.53], [0.72, 6.38, 22.89], [-2.94, 13.85, 22.7], [0.29, 1.85, 22.79], [2.64, 8.15, 22.72], [0.02, 0.2, 23.05], [-4.14, 12.77, 23.61], [-1.56, 13.47, 23.87], [-3.81, 11.1, 23.83], [1.35, 7.8, 23.89], [5.13, 6.68, 23.66], [0.22, 2.75, 24.28], [-2.19, 10.88, 24.14], [2.42, 6.56, 24.72], [-0.07, 15.9, 24.89], [-4.77, 10.78, 25.21], [-1.14, 12.24, 25.04], [4.12, 6.75, 25.01], [-6.82, 9.07, 25.03], [4.33, 8.45, 25.34], [0.38, 13.26, 25.69], [-1.78, 11.94, 26.5], [0.22, 14.85, 26.22], [-5.54, 9.43, 26.13], [4.61, 5.76, 26.21], [-1.22, 15.01, 27.1], [-0.14, 6.25, 27.92], [-1.02, 2.21, 7.61], [1.59, 9.89, 8.5], [4.35, 9.82, 8.55], [-2.92, 5.02, 8.87], [-0.15, 10.32, 8.84], [-6.59, 8.5, 8.7], [-0.46, 8.76, 9.57], [4.28, 12.56, 9.47], [-1.6, 4.63, 9.95], [4.47, 10.85, 9.78], [-7.45, 7.98, 10.2], [-3.51, 6.49, 9.83], [0.09, 11.39, 10.17], [6.08, 10.74, 10.44], [-6.2, 6.63, 10.46], [-0.15, 6.82, 10.79], [3.3, 10.81, 11.06], [-1.33, 3.34, 11.16], [-4.6, 6.78, 11.08], [1.43, 9.05, 11.44], [-4.37, 8.43, 11.42], [-0.05, 4.38, 12.04], [-2.7, 3.91, 12.21], [-0.28, 6.02, 12.29], [2.97, 9.56, 12.31], [-0.95, 2.02, 12.39], [-4.46, 5.79, 12.43], [-1.89, 6.43, 12.65], [1.92, 10.83, 13.12], [4.45, 10.09, 13.23], [0.96, 15.1, 13.34], [-2.95, 5.15, 13.45], [0.28, 10.52, 13.51], [-5.79, 8.3, 13.59], [0.04, 8.86, 13.79], [4.28, 12.78, 14.27], [-1.56, 4.7, 14.48], [4.52, 11.11, 14.57], [-7.19, 7.8, 14.6], [-3.31, 6.54, 14.66], [0.18, 11.54, 14.84], [6.15, 10.83, 14.99], [-6.15, 6.5, 15.39], [-0.18, 7.21, 15.54], [3.31, 10.87, 15.72], [-1.29, 3.48, 15.78], [-4.52, 6.78, 15.81], [1.56, 9.02, 15.9], [-4.28, 8.45, 16.11], [-0.04, 4.53, 16.59], [-2.68, 3.96, 16.8], [-0.28, 6.2, 16.89], [2.95, 9.51, 16.92], [-0.92, 2.11, 16.98], [-4.42, 5.78, 17.16], [-1.91, 6.48, 17.31], [1.91, 10.81, 17.71], [4.42, 10.1, 17.86], [0.92, 15.09, 18.04], [-2.95, 5.18, 18.1], [0.28, 10.53, 18.13], [-5.79, 8.29, 18.22], [0.04, 8.86, 18.43], [4.28, 12.78, 18.91], [-1.56, 4.7, 19.12], [4.52, 11.11, 19.21], [-7.19, 7.8, 19.24], [-3.31, 6.54, 19.29], [0.18, 11.54, 19.48], [6.15, 10.83, 19.63], [-6.15, 6.5, 20.02], [-0.18, 7.21, 20.17], [3.31, 10.87, 20.36], [-1.29, 3.48, 20.42], [-4.52, 6.78, 20.44], [1.56, 9.02, 20.53], [-4.28, 8.45, 20.74], [-0.06, 4.57, 21.26], [-2.68, 3.95, 21.47], [-0.31, 6.23, 21.54], [2.93, 9.48, 21.54], [-0.92, 2.15, 21.68], [-4.47, 5.75, 21.77], [-1.96, 6.51, 21.91], [1.92, 10.75, 22.41], [4.39, 10.03, 22.58], [0.9, 15.06, 22.66], [-3.01, 5.23, 22.68], [0.28, 10.48, 22.81], [-5.8, 8.25, 22.8], [0.04, 8.81, 23.12], [4.31, 12.77, 23.57], [-1.58, 4.83, 23.75], [4.62, 11.12, 23.82], [-7.18, 7.76, 23.81], [-3.43, 6.55, 23.92], [0.24, 11.41, 24.23], [6.27, 10.9, 24.15], [-6.16, 6.46, 24.59], [0.04, 7.5, 25.27], [3.71, 10.98, 25.26], [-1.19, 3.63, 24.9], [-4.56, 6.54, 25.17], [1.78, 9.2, 24.95], [-4.33, 8.12, 25.83], [0.06, 4.75, 25.67], [-2.03, 3.46, 26.37], [-0.51, 6.27, 26.26], [3.06, 9.51, 26.06], [-4.63, 5.33, 26.33], [-2.18, 6.38, 26.37], [1.45, 15.47, 27.23], [-1.47, 11.93, 52.87], [3.03, 11.72, 52.81], [2.89, 10.37, 50.7], [-1.27, 13.43, 50.65], [-1.26, 9.65, 51.3], [5.2, 9.76, 49.65], [4.76, 5.36, 49.52], [0.77, 10.0, 49.3], [0.97, 13.99, 49.21], [-3.45, 11.94, 47.86], [0.81, 7.61, 47.86], [5.05, 7.62, 47.85], [-1.17, 11.93, 46.5], [2.68, 11.83, 46.36], [7.28, 7.84, 46.18], [2.91, 7.46, 46.05], [2.93, 9.76, 44.73], [-1.32, 14.09, 44.73], [-1.31, 9.77, 44.72], [5.19, 9.76, 43.37], [4.8, 5.34, 43.23], [0.92, 10.0, 43.05], [0.8, 13.95, 42.91], [-3.43, 11.92, 41.6], [0.8, 7.6, 41.6], [5.04, 7.6, 41.58], [-1.17, 11.93, 40.23], [2.68, 11.83, 40.09], [7.28, 7.84, 39.91], [2.91, 7.46, 39.78], [2.93, 9.76, 38.46], [-1.32, 14.09, 38.46], [-1.31, 9.77, 38.45], [5.19, 9.76, 37.1], [4.8, 5.34, 36.96], [0.92, 10.0, 36.78], [0.8, 13.95, 36.64], [-3.43, 11.92, 35.33], [0.8, 7.6, 35.33], [5.04, 7.6, 35.31], [-1.17, 11.93, 33.96], [2.68, 11.83, 33.82], [7.28, 7.84, 33.64], [2.91, 7.46, 33.5], [2.76, 9.79, 32.16], [-1.11, 14.09, 32.25], [-1.38, 9.8, 32.16], [5.22, 9.77, 31.13], [4.9, 5.36, 31.03], [0.79, 9.97, 30.36], [0.78, 13.89, 30.26], [0.72, 16.22, 28.85], [-3.08, 4.98, 27.64], [5.2, 7.55, 29.42], [6.93, 8.46, 27.5], [2.88, 6.95, 27.98], [-5.71, 7.61, 52.87], [-1.21, 7.39, 52.81], [-1.35, 6.04, 50.7], [-5.51, 9.1, 50.65], [2.98, 13.98, 51.3], [0.96, 5.43, 49.65], [0.52, 1.03, 49.52], [-3.47, 5.67, 49.3], [-3.27, 9.66, 49.21], [0.79, 16.26, 47.86], [5.04, 11.94, 47.86], [0.81, 3.29, 47.85], [-5.4, 7.6, 46.5], [-1.56, 7.51, 46.36], [3.04, 3.51, 46.18], [-1.32, 3.13, 46.05], [-1.31, 5.43, 44.73], [-5.56, 9.77, 44.73], [2.92, 14.09, 44.72], [0.95, 5.43, 43.37], [0.56, 1.01, 43.23], [-3.32, 5.67, 43.05], [-3.44, 9.62, 42.91], [0.81, 16.25, 41.6], [5.03, 11.93, 41.6], [0.81, 3.27, 41.58], [-5.4, 7.6, 40.23], [-1.56, 7.51, 40.09], [3.04, 3.51, 39.91], [-1.32, 3.13, 39.78], [-1.31, 5.43, 38.46], [-5.56, 9.77, 38.46], [2.92, 14.09, 38.45], [0.95, 5.43, 37.1], [0.56, 1.01, 36.96], [-3.32, 5.67, 36.78], [-3.44, 9.62, 36.64], [0.81, 16.25, 35.33], [5.03, 11.93, 35.33], [0.81, 3.27, 35.31], [-5.4, 7.6, 33.96], [-1.56, 7.51, 33.82], [3.04, 3.51, 33.64], [-1.32, 3.13, 33.5], [-1.52, 5.42, 32.2], [-5.47, 9.75, 32.19], [2.89, 14.1, 32.09], [0.88, 5.22, 31.28], [0.76, 0.83, 30.61], [-3.36, 5.98, 30.39], [-3.44, 9.75, 30.2], [-3.89, 12.13, 29.31], [0.68, 7.31, 29.56], [0.58, 3.31, 29.25], [2.77, 4.14, 27.57], [-2.26, 2.44, 28.8]], "relaxed_positions_A": [[-1.02, 10.87, 7.61], [-6.88, 9.89, 8.5], [-4.13, 9.82, 8.55], [-2.92, 13.67, 8.87], [-0.15, 1.66, 8.84], [1.89, 8.5, 8.7], [8.01, 8.76, 9.57], [-4.19, 12.56, 9.47], [-1.6, 13.29, 9.95], [-4.0, 10.85, 9.78], [1.03, 7.98, 10.2], [4.97, 6.49, 9.83], [0.09, 2.74, 10.17], [-2.4, 10.74, 10.44], [2.28, 6.63, 10.46], [-0.15, 15.47, 10.79], [-5.18, 10.81, 11.06], [-1.33, 11.99, 11.16], [3.88, 6.78, 11.08], [-7.05, 9.05, 11.44], [4.11, 8.43, 11.42], [-0.05, 13.03, 12.04], [-2.7, 12.57, 12.21], [-0.28, 14.68, 12.29], [-5.51, 9.56, 12.31], [-0.95, 10.68, 12.39], [4.02, 5.79, 12.43], [-1.89, 15.09, 12.65], [1.92, 2.17, 13.12], [-4.03, 10.09, 13.23], [0.96, 6.45, 13.34], [-2.95, 13.81, 13.45], [0.28, 1.87, 13.51], [2.69, 8.3, 13.59], [0.04, 0.21, 13.79], [-4.2, 12.78, 14.27], [-1.56, 13.35, 14.48], [-3.96, 11.11, 14.57], [1.29, 7.8, 14.6], [5.16, 6.54, 14.66], [0.18, 2.88, 14.84], [-2.33, 10.83, 14.99], [2.33, 6.5, 15.39], [-0.18, 15.86, 15.54], [-5.16, 10.87, 15.72], [-1.29, 12.13, 15.78], [3.96, 6.78, 15.81], [-6.92, 9.02, 15.9], [4.2, 8.45, 16.11], [-0.04, 13.19, 16.59], [-2.68, 12.61, 16.8], [-0.28, 14.85, 16.89], [-5.53, 9.51, 16.92], [-0.92, 10.77, 16.98], [4.06, 5.78, 17.16], [-1.91, 15.13, 17.31], [1.91, 2.15, 17.71], [-4.06, 10.1, 17.86], [0.92, 6.44, 18.04], [-2.95, 13.84, 18.1], [0.28, 1.87, 18.13], [2.68, 8.29, 18.22], [0.04, 0.21, 18.43], [-4.2, 12.78, 18.91], [-1.56, 13.35, 19.12], [-3.96, 11.11, 19.21], [1.29, 7.8, 19.24], [5.16, 6.54, 19.29], [0.18, 2.88, 19.48], [-2.33, 10.83, 19.63], [2.33, 6.5, 20.02], [-0.18, 15.86, 20.17], [-5.16, 10.87, 20.36], [-1.29, 12.13, 20.42], [3.96, 6.78, 20.44], [-6.92, 9.02, 20.53], [4.2, 8.45, 20.74], [-0.03, 13.18, 21.22], [-2.64, 12.54, 21.5], [-0.28, 14.84, 21.5], [-5.53, 9.49, 21.56], [-0.85, 10.74, 21.6], [4.05, 5.63, 21.66], [-1.92, 15.09, 21.83], [1.92, 2.13, 22.39], [-4.08, 10.07, 22.52], [0.76, 6.41, 22.82], [-2.96, 13.85, 22.7], [0.3, 1.83, 22.77], [2.64, 8.19, 22.77], [0.04, 0.18, 23.04], [-4.14, 12.75, 23.56], [-1.57, 13.51, 23.83], [-3.77, 11.09, 23.82], [1.31, 7.8, 23.93], [5.05, 6.69, 23.6], [0.25, 2.77, 24.23], [-2.14, 10.9, 24.07], [2.38, 6.56, 24.72], [-0.08, 15.95, 24.92], [-4.71, 10.76, 25.2], [-1.12, 12.32, 25.05], [4.09, 6.71, 24.99], [-6.77, 9.08, 25.03], [4.34, 8.4, 25.35], [0.25, 13.37, 25.74], [-1.86, 11.93, 26.44], [0.04, 14.96, 26.33], [-5.49, 9.42, 26.14], [4.61, 5.63, 26.08], [-1.4, 15.19, 27.14], [0.2, 6.34, 27.82], [-1.02, 2.21, 7.61], [1.59, 9.89, 8.5], [4.35, 9.82, 8.55], [-2.92, 5.02, 8.87], [-0.15, 10.32, 8.84], [-6.59, 8.5, 8.7], [-0.46, 8.76, 9.57], [4.28, 12.56, 9.47], [-1.6, 4.63, 9.95], [4.47, 10.85, 9.78], [-7.45, 7.98, 10.2], [-3.51, 6.49, 9.83], [0.09, 11.39, 10.17], [6.08, 10.74, 10.44], [-6.2, 6.63, 10.46], [-0.15, 6.82, 10.79], [3.3, 10.81, 11.06], [-1.33, 3.34, 11.16], [-4.6, 6.78, 11.08], [1.43, 9.05, 11.44], [-4.37, 8.43, 11.42], [-0.05, 4.38, 12.04], [-2.7, 3.91, 12.21], [-0.28, 6.02, 12.29], [2.97, 9.56, 12.31], [-0.95, 2.02, 12.39], [-4.46, 5.79, 12.43], [-1.89, 6.43, 12.65], [1.92, 10.83, 13.12], [4.45, 10.09, 13.23], [0.96, 15.1, 13.34], [-2.95, 5.15, 13.45], [0.28, 10.52, 13.51], [-5.79, 8.3, 13.59], [0.04, 8.86, 13.79], [4.28, 12.78, 14.27], [-1.56, 4.7, 14.48], [4.52, 11.11, 14.57], [-7.19, 7.8, 14.6], [-3.31, 6.54, 14.66], [0.18, 11.54, 14.84], [6.15, 10.83, 14.99], [-6.15, 6.5, 15.39], [-0.18, 7.21, 15.54], [3.31, 10.87, 15.72], [-1.29, 3.48, 15.78], [-4.52, 6.78, 15.81], [1.56, 9.02, 15.9], [-4.28, 8.45, 16.11], [-0.04, 4.53, 16.59], [-2.68, 3.96, 16.8], [-0.28, 6.2, 16.89], [2.95, 9.51, 16.92], [-0.92, 2.11, 16.98], [-4.42, 5.78, 17.16], [-1.91, 6.48, 17.31], [1.91, 10.81, 17.71], [4.42, 10.1, 17.86], [0.92, 15.09, 18.04], [-2.95, 5.18, 18.1], [0.28, 10.53, 18.13], [-5.79, 8.29, 18.22], [0.04, 8.86, 18.43], [4.28, 12.78, 18.91], [-1.56, 4.7, 19.12], [4.52, 11.11, 19.21], [-7.19, 7.8, 19.24], [-3.31, 6.54, 19.29], [0.18, 11.54, 19.48], [6.15, 10.83, 19.63], [-6.15, 6.5, 20.02], [-0.18, 7.21, 20.17], [3.31, 10.87, 20.36], [-1.29, 3.48, 20.42], [-4.52, 6.78, 20.44], [1.56, 9.02, 20.53], [-4.28, 8.45, 20.74], [-0.06, 4.57, 21.23], [-2.68, 3.95, 21.44], [-0.31, 6.23, 21.54], [2.92, 9.48, 21.56], [-0.88, 2.14, 21.63], [-4.46, 5.74, 21.76], [-1.96, 6.52, 21.91], [1.91, 10.77, 22.39], [4.39, 10.04, 22.52], [0.87, 15.06, 22.69], [-2.99, 5.22, 22.69], [0.27, 10.51, 22.82], [-5.81, 8.21, 22.79], [0.03, 8.86, 23.13], [4.35, 12.75, 23.54], [-1.52, 4.83, 23.67], [4.66, 11.09, 23.79], [-7.18, 7.75, 23.86], [-3.4, 6.52, 23.94], [0.27, 11.5, 24.21], [6.32, 10.87, 23.99], [-6.13, 6.47, 24.61], [-0.06, 7.4, 25.11], [3.72, 10.92, 25.2], [-1.18, 3.62, 24.84], [-4.54, 6.52, 25.21], [1.74, 9.15, 25.06], [-4.28, 8.12, 25.81], [0.05, 4.68, 25.69], [-2.15, 3.42, 26.18], [-0.45, 6.23, 26.28], [3.1, 9.47, 26.09], [-4.58, 5.35, 26.38], [-2.1, 6.34, 26.5], [1.31, 15.48, 27.32], [-1.56, 11.78, 53.12], [2.93, 11.56, 53.06], [2.8, 10.21, 50.95], [-1.36, 13.27, 50.9], [-1.35, 9.5, 51.55], [5.11, 9.61, 49.9], [4.67, 5.21, 49.77], [0.67, 9.85, 49.55], [0.88, 13.84, 49.45], [-3.54, 11.78, 48.11], [0.72, 7.45, 48.11], [4.96, 7.46, 48.09], [-1.26, 11.77, 46.75], [2.59, 11.68, 46.61], [7.18, 7.68, 46.43], [2.82, 7.3, 46.29], [2.84, 9.61, 44.98], [-1.41, 13.94, 44.98], [-1.4, 9.61, 44.96], [5.1, 9.61, 43.61], [4.71, 5.19, 43.47], [0.83, 9.85, 43.29], [0.7, 13.8, 43.16], [-3.52, 11.77, 41.84], [0.71, 7.45, 41.84], [4.95, 7.45, 41.83], [-1.26, 11.77, 40.48], [2.59, 11.68, 40.34], [7.18, 7.68, 40.16], [2.82, 7.3, 40.02], [2.84, 9.61, 38.71], [-1.41, 13.94, 38.71], [-1.4, 9.61, 38.69], [5.1, 9.61, 37.34], [4.71, 5.19, 37.2], [0.83, 9.85, 37.02], [0.7, 13.8, 36.89], [-3.52, 11.77, 35.57], [0.71, 7.45, 35.57], [4.95, 7.45, 35.56], [-1.26, 11.77, 34.21], [2.59, 11.68, 34.07], [7.18, 7.68, 33.89], [2.82, 7.3, 33.75], [2.58, 9.57, 32.46], [-1.1, 13.94, 32.5], [-1.46, 9.63, 32.4], [4.87, 9.76, 31.45], [4.94, 5.39, 31.24], [0.69, 9.86, 30.6], [0.77, 13.84, 30.47], [0.65, 16.19, 29.02], [-2.99, 4.79, 27.64], [5.33, 7.71, 29.75], [6.93, 8.85, 27.76], [3.11, 6.92, 28.18], [-5.8, 7.45, 53.12], [-1.3, 7.24, 53.06], [-1.44, 5.88, 50.95], [-5.6, 8.94, 50.9], [2.89, 13.82, 51.55], [0.87, 5.28, 49.9], [0.43, 0.88, 49.77], [-3.56, 5.52, 49.55], [-3.36, 9.51, 49.45], [0.7, 16.11, 48.11], [4.95, 11.78, 48.11], [0.72, 3.14, 48.09], [-5.5, 7.44, 46.75], [-1.65, 7.35, 46.61], [2.95, 3.36, 46.43], [-1.42, 2.98, 46.29], [-1.4, 5.28, 44.98], [-5.65, 9.61, 44.98], [2.83, 13.94, 44.96], [0.86, 5.28, 43.61], [0.47, 0.86, 43.47], [-3.41, 5.52, 43.29], [-3.53, 9.47, 43.16], [0.72, 16.1, 41.84], [4.94, 11.78, 41.84], [0.71, 3.12, 41.83], [-5.5, 7.44, 40.48], [-1.65, 7.35, 40.34], [2.95, 3.36, 40.16], [-1.42, 2.98, 40.02], [-1.4, 5.28, 38.71], [-5.65, 9.61, 38.71], [2.83, 13.94, 38.69], [0.86, 5.28, 37.34], [0.47, 0.86, 37.2], [-3.41, 5.52, 37.02], [-3.53, 9.47, 36.89], [0.72, 16.1, 35.57], [4.94, 11.78, 35.57], [0.71, 3.12, 35.56], [-5.5, 7.44, 34.21], [-1.65, 7.35, 34.07], [2.95, 3.36, 33.89], [-1.42, 2.98, 33.75], [-1.54, 5.27, 32.39], [-5.54, 9.6, 32.45], [2.92, 13.94, 32.32], [0.89, 5.17, 31.44], [0.76, 0.83, 30.78], [-3.39, 5.84, 30.62], [-3.52, 9.64, 30.45], [-3.84, 12.07, 29.68], [0.81, 7.25, 29.69], [0.85, 3.31, 29.32], [3.05, 4.14, 27.73], [-1.88, 2.74, 29.19]], "largest_force_eV_per_A": 0.186}, "notes_on_the_results": {"warnings": ["As₂O₅'s bare levels, and so the dipole, are those of its partly filled plane, and may be far from a real surface's. So may the line-up, where the crystals hardly bond.", "ZnIn₂Te₄'s bare levels, and so the dipole, are those of its partly filled plane, and may be far from a real surface's. So may the line-up, where the crystals hardly bond.", "The joined cell has rearranged, moving an atom of In in ZnIn₂Te₄ by 2.4 Å, and another search could end elsewhere."]}, "run_times": ["structure search with the learned potential PET-MAD and D3 (336 atoms): 3,040 s on 16 vCPUs (AMD EPYC).", "r²SCAN+rVV10 potentials and edges of a bulk crystal in our DFT code, 2 runs (7 to 28 atoms): 10 to 23 s each on 16 vCPUs (AMD EPYC, Intel Xeon).", "HSE06 band edges of a bulk crystal in our DFT code (28 atoms): 14 s on 60 vCPUs (AMD EPYC).", "HSE06 band edges of a bulk crystal in our DFT code (7 atoms): 14 s on 16 vCPUs (AMD EPYC).", "r²SCAN+rVV10 relaxation of a slab in our DFT code, 4 runs (336 atoms): 1,712 to 3,910 s each on 60 vCPUs (AMD EPYC, Intel Xeon).", "r²SCAN+rVV10 single point of a slab in our DFT code, 2 runs (336 atoms): 318 to 490 s each on 60 vCPUs (Intel Xeon).", "r²SCAN+rVV10 relaxation of a slab in our DFT code, 3 runs (112 to 224 atoms): 207 to 725 s each on 16 vCPUs (AMD EPYC, Intel Xeon).", "r²SCAN+rVV10 single point of a slab in our DFT code, 3 runs (112 to 224 atoms): 93 to 136 s each on 16 vCPUs (AMD EPYC).", "r²SCAN+rVV10 relaxation of a slab in our DFT code, with no result as it stopped with an error, 8 runs: 395 to 828 s each on 16 vCPUs (AMD EPYC, Intel Xeon).", "r²SCAN+rVV10 single point of a slab in our DFT code, with no result as it stopped with an error, 4 runs: 481 to 835 s each on 16 vCPUs (AMD EPYC, Intel Xeon)."]}